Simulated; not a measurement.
{"formula": "AgMo6Se6", "space_group": "C2/m", "property": "plasma frequency and Fermi velocity", "method": {"name": "r²SCAN+rVV10", "program": "The DFT code and BoltzTraP2 26.3.1", "known_error": "In our tests on 28 metals, its plasma frequencies missed the measured ones by 13% in the median and were mostly too high, most of all in the magnets Fe and FeSn, at 1.7 and 2.6 times the measured."}, "notes": ["BoltzTraP2 interpolated the bands from 614 irreducible k-points. The sums over the Fermi surface are at 300 K, without spin–orbit coupling. The plasma frequency is Drude's, unscreened. All electrons are taken to have one mean free path λ, which isn't calculated. Correlations that make electrons heavier are left out."], "caution": "Some of these results are doubtful; see the notes after them.", "structure": {"cell": {"a": 16.422, "b": 4.457, "c": 8.58, "beta": 117.11}, "sites": [["Ag", "2a", 0, 0, 0], ["Mo", "4i", 0.1484, 0, 0.378], ["Mo", "4i", 0.2854, 0, 0.7001], ["Mo", "4i", 0.3194, 0, 0.4239], ["Se", "4i", 0.1174, 0, 0.6501], ["Se", "4i", 0.184, 0, 0.1046], ["Se", "4i", 0.455, 0, 0.7399]], "relaxed_in": "r²SCAN+rVV10", "starting_structure": "a guess, made by putting other elements into another crystal's structure, and relaxing or resizing it with learned potentials"}, "values": {"plasma_frequency_eV": 1.47, "rms_fermi_velocity_1e5_m_per_s": 2.22, "resistivity_times_mean_free_path_1e-16_ohm_m2": 62.0, "lowest_plasma_frequency_eV": 0.46, "highest_plasma_frequency_eV": 2.41, "resistivity_times_mean_free_path_along_best_axis_1e-16_ohm_m2": 25.4, "resistivity_times_mean_free_path_along_worst_axis_1e-16_ohm_m2": 467}, "ground_state": {"method": "r²SCAN+rVV10", "program": "dft", "energy_above_hull_meV_per_atom": 70, "magnetic_order": "none"}, "notes_on_the_results": {"notes": ["The plasma frequency is 2.41 eV along b, 0.68 at 16° from c and 0.46 at 16° from the normal to the bc plane, with a root mean square of 1.47. On their own k-mesh, these sums have 0.36 states per eV and atom at the Fermi level.", "The resistivity times λ is 25.4 × 10⁻¹⁶ Ω m² along b, 144 at 4° from c and 467 at 4° from the normal to the bc plane, with a harmonic mean of 62.0.", "Its free electrons move almost only along one direction. Such a metal often opens a gap by a Peierls distortion, which needs a larger cell or less symmetry than the relaxation allows."]}, "run_times": {"this_property": ["r²SCAN+rVV10 single point with band energies, 5 runs (13 atoms, 200 k-points): from 13 s (bands at 85 k-points) to 32 s (bands at 614 k-points) on 16 vCPUs (AMD EPYC), summing to 1.9 min.", "BoltzTraP2, band interpolation and Boltzmann transport, 3 runs (13 atoms, 6 bands): from 3 s (85 irreducible k-points) to 3 s (614 irreducible k-points) on 4 vCPUs (Intel Xeon), summing to 9 s.", "Together these used 32 vCPU-minutes."]}}